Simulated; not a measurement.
{"formula": "Mg3Au4", "space_group": "I4/mmm", "property": "Bader charges", "method": {"name": "r²SCAN, with Bader's analysis of the density", "program": "our DFT code", "known_error": "In our tests on over 100 crystals, our DFT code's and VASP's mean charges of an element differed by 0.01 e in the median, and by about 0.3 e at most, in perchlorates, where our DFT code's match a calculation with all the electrons."}, "notes": ["Sites are numbered by element in the order of the structure's list, and are given only where an element's atoms differ by 0.05 e or more.", "A Bader charge is not an oxidation state: in a salt it's usually smaller, and in an alloy it also counts how the atoms share the space.", "Our own script averages the atoms' charges, and gives any maximum of the density on a bond between two like atoms of a non-metal or metalloid to those atoms.", "Electrons between the atoms, as in an electride, count as an atom's unless the density has a maximum there.", "The values leave out spin–orbit coupling."], "structure": {"cell": {"a": 3.38, "c": 21.446}, "sites": [["Mg", "2a", 0, 0, 0], ["Mg", "4e", 0, 0, 0.1461], ["Au", "4e", 0, 0, 0.2888], ["Au", "4e", 0, 0, 0.4283]], "relaxed_in": "r²SCAN", "starting_structure": "a guess, made by putting other elements into another crystal's structure, and relaxing or resizing it with learned potentials"}, "values": {"mean_charges_e": {"Mg": 1.63, "Au": -1.22}, "charges_of_unlike_sites_e": {"Au1": -0.89, "Au2": -1.55}, "mean_basin_volumes_Å3": {"Mg": 5.6, "Au": 26.4}}, "ground_state": {"method": "r²SCAN", "program": "our DFT code", "energy_above_hull_meV_per_atom": 8, "magnetic_order": "none"}, "run_times": {"this_property": ["Our DFT code, r²SCAN single point with Bader charges (7 atoms, 675 k-points): 14 s on 4 vCPUs (AMD EPYC)."]}}